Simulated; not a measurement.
{"material": "Pnma CuSbS₂(001) on Ibam SiS₂(010)", "family": "junctions of semiconductors and insulators", "design": {"substrate": "SiS2", "film": "CuSbS2", "fit": 1}, "method": "One abrupt interface between two stoichiometric slabs in vacuum, at 0 K, with the film strained to the substrate. Indices are on the axes of each space group's standard setting. Each crystal was relaxed beforehand in r²SCAN+rVV10 in VASP. The learned potential PET-MAD ranked its faces and endings, and with D3 chose the arrangement, and but for magnetic metals and some other magnets set the film's thinning and inner displacements and each slab's far face, which DFT holds as they are. r²SCAN+rVV10 in our DFT code (PAW, 480 eV, dipole correction) relaxed up to 6 Å on each side of the interface, and the same atoms of each slab alone, for up to three pairs of endings. The values are those of the pair with the highest work of separation less the cost of its two cuts, which is the potential's less what the bare slabs gain in DFT. Band edges are those of the unstrained bulk crystals in HSE06, plus any spin–orbit shift from r²SCAN in VASP, lined up by the atoms' potentials in each slab's middle, and followed to the interface along any field there.", "check_against_measurements": {"summary": "The valence offsets were compared with published measurements on 103 pairs, whatever face was measured, and the conduction offsets on 40, many of them derived from measured gaps. They were 0.91 and 0.93 eV off (root mean square). Half of the valence offsets were within 0.38 eV, but 19 missed by over 1 eV, and the worst by 3.9 eV. Sorted afterwards, those with a face that is said to be made neutral by a partly filled plane, or with a warning of a field, did no better than predicting no change, and those with a gap of over 6 eV were about 1.2 eV off. The work and the dipole are unchecked. About a fifth of the library was added after this comparison: most of its magnets, ordered alloys and semimetals, every crystal of over 24 atoms, and those with Pr, Nd or a noble gas.", "properties": {"valence offset": {"bar": "missed, with a mean error in a change of 0.92 eV, against a bar of 0.35 and 1.76 for predicting no change", "least_change_taken_as_resolved": "0.95 eV"}, "conduction offset": {"bar": "missed, with a mean error in a change of 0.70 eV, against a bar of 0.35 and 1.42 for predicting no change", "least_change_taken_as_resolved": "0.95 eV"}}}, "known_limit": "Our DFT code often warns that a k-mesh, which is shifted off Γ, lacks the crystal's symmetry. For 107 bulk crystals with that warning, the HSE06 gaps were within 0.1 eV of VASP's. Its effect on the slabs is untested.", "warnings": ["Nothing tests how far the two crystals would react in time, or whether this interface could be grown. Other faces, endings or oxygen contents can give very different values."], "substrate": {"formula": "SiS2", "space_group": "Ibam", "lattice_lengths_A": [5.58, 9.494, 5.525], "face": "(010)", "cells_in_the_ending": 1, "outer_planes_before_relaxing": "S₂, Si₂ at 1.1 Å, S₂ at 2.3 Å", "on_the_relaxed_bare_face": "each element's outermost atom lies at a depth of 0.0 Å for S and 1.2 Å for Si", "hse06_gap_eV": 3.88, "r2scan_rvv10_gap_without_spin_orbit_coupling_eV": 3.13, "spin_orbit_coupling_included": false, "bare_ionisation_energy_eV": 6.88, "bare_electron_affinity_eV": 3.01}, "film": {"formula": "CuSbS2", "space_group": "Pnma", "lattice_lengths_A": [6.042, 3.769, 14.415], "face": "(001)", "cells_in_the_ending": 1, "outer_planes_before_relaxing": "CuS, S at 1.2 Å, Sb at 1.7 Å", "on_the_relaxed_bare_face": "each element's outermost atom lies at a depth of 0.0 Å for S, 0.7 Å for Cu and 1.6 Å for Sb", "note": "The lattice lengths are the unstrained crystal's, and the bare levels the strained film's.", "hse06_gap_eV": 1.64, "r2scan_rvv10_gap_without_spin_orbit_coupling_eV": 1.0, "spin_orbit_coupling_included": true, "bare_ionisation_energy_eV": 5.93, "bare_electron_affinity_eV": 4.29}, "fit": "4 cells of CuSbS₂(001) on 3 of SiS₂(010), with [010] along [101], in 92.5 Å² and 200 atoms; the film is strained by +4.2% and −2.6% in the plane and −1.6% along its normal", "values": {"valence_offset_eV": 1.35, "conduction_offset_eV": -0.89, "work_of_separation_J_per_m2": 0.23, "shortest_distance_across_A": 2.48, "interface_dipole_eV": 0.39, "alignment": "straddling (type I), with the lower conduction edge in CuSbS₂ and the higher valence edge in CuSbS₂"}, "standard_errors": {"work_of_separation_J_per_m2": 0.01, "valence_offset_eV": 0.33, "conduction_offset_eV": 0.33, "interface_dipole_eV": 0.13, "shortest_distance_across_A": 0.49}, "definitions": {"valence_offset_eV": "The film's valence edge less the substrate's.", "conduction_offset_eV": "The film's conduction edge less the substrate's.", "work_of_separation_J_per_m2": "The energy to part the interface into two relaxed slabs, with the film still strained.", "shortest_distance_across_A": "The shortest distance between an atom of the substrate and one of the film.", "interface_dipole_eV": "How far joining raises the film's levels against the substrate's, from where a common vacuum level puts them.", "standard_errors": "Rough allowances for tied endings, a field in a slab, charge in r²SCAN's bands or a semimetal's gap on the k-mesh. They aren't statistical, and leave out the method's own error."}, "search": ["the learned potential PET-MAD, with D3's dispersion, relaxed 32 placings of 2 pairs of endings, and has a work of separation of 0.25 J/m² for this one", "SiS₂ ends, before relaxing and in one cell of its face, in S₂, Si₂ at 1.1 Å, S₂ at 2.3 Å", "CuSbS₂ ends, before relaxing and in one cell of its face, in CuS, S at 1.2 Å, Sb at 1.7 Å"], "other_endings": ["in the same DFT with CuSbS₂ ending in Sb, S at 0.5 Å, CuS at 1.6 Å, which ranks 0.01 J/m² behind: valence offset +2.00 eV, conduction offset −0.24 eV, dipole +0.13 eV and work of separation 0.24 J/m², with a bare ionisation energy of 5.01 eV for CuSbS₂ and Sb–S nearest across (its joined cell's furthest atom, of Sb, moved 0.16 Å)", "another pair of endings ties with the first, in this ranking or in the potential's alone, so its values could have come first"], "bonding": "shortest distance across 2.48 Å (Cu–S, the film's atom first); contacts within 1.17 times their covalent radii and 0.7 Å of both atoms' shortest: Cu–S 1.1 per nm² at 2.48 Å", "structure": {"cell_A": [[5.525, 5.58, 0.0], [-11.049, 5.58, 0.0], [0.0, 0.0, 60.48]], "symbols": "S S Si Si S S S S Si Si S S S S Si Si S S S S Si Si S S S S Si Si S S S S Si Si S S S S Si Si S S S S Si Si S S S S Si Si S S S S Si Si S S S S Si Si S S S S Si Si S S S Cu S Sb Sb S Cu S S Cu S Sb Sb S Cu S S Cu S Sb Sb S Cu S S Cu S Sb Sb S Cu S S Cu S Sb Sb S Cu S S Cu S Sb Sb S Cu S S Cu S Sb Sb S Cu S S Cu S Sb Sb S Cu S S Cu S Sb Sb S Cu S S Cu S Sb Sb S Cu S S Cu S Sb Sb S Cu S S Cu S Sb Sb S Cu S S Cu S Sb Sb S Cu S S Cu S Sb Sb S Cu S S Cu S Sb Sb S Cu S S Cu S Sb Sb S Cu S", "substrate_atoms": 72, "positions_from_the_learned_potential_A": [[-5.53, 9.52, 7.37], [-2.76, 7.23, 7.37], [-1.38, 8.37, 8.52], [-4.15, 8.37, 8.52], [-5.53, 7.21, 9.66], [-2.77, 9.53, 9.66], [-2.76, 6.75, 12.23], [-5.52, 9.99, 12.23], [-9.67, 5.58, 13.36], [-6.91, 5.58, 13.36], [-8.29, 4.41, 14.49], [-5.52, 6.75, 14.49], [-5.52, 9.54, 16.98], [-2.76, 7.2, 16.98], [-1.38, 8.37, 18.11], [-4.14, 8.37, 18.11], [-5.52, 7.2, 19.23], [-2.76, 9.54, 19.23], [-2.8, 6.68, 21.64], [-5.7, 10.01, 21.91], [-4.18, 5.52, 22.77], [-1.42, 5.59, 22.85], [-8.31, 4.25, 23.9], [-0.19, 6.93, 23.99], [-0.0, 3.94, 7.37], [-8.29, 7.23, 7.37], [-6.91, 8.37, 8.52], [1.38, 2.79, 8.52], [-0.0, 1.63, 9.66], [2.76, 3.95, 9.66], [-8.29, 6.75, 12.23], [0.0, 4.41, 12.23], [1.38, 5.58, 13.36], [4.14, 5.58, 13.36], [2.76, 4.41, 14.49], [0.0, 1.17, 14.49], [0.0, 3.96, 16.98], [-8.29, 7.2, 16.98], [-6.91, 8.37, 18.11], [1.38, 2.79, 18.11], [0.0, 1.62, 19.23], [2.76, 3.96, 19.23], [-8.34, 6.69, 21.75], [0.12, 4.45, 21.92], [-9.7, 5.53, 22.91], [-6.94, 5.48, 22.81], [2.73, 4.81, 24.42], [-5.57, 6.61, 23.98], [-5.53, 3.94, 7.37], [-2.76, 1.65, 7.37], [-1.38, 2.79, 8.52], [-4.15, 2.79, 8.52], [-0.0, 7.21, 9.66], [-2.77, 3.95, 9.66], [2.76, 6.75, 12.23], [-5.52, 4.41, 12.23], [-4.14, 5.58, 13.36], [-1.38, 5.58, 13.36], [-2.76, 4.41, 14.49], [0.0, 6.75, 14.49], [-5.52, 3.96, 16.98], [-2.76, 1.62, 16.98], [-1.38, 2.79, 18.11], [-4.14, 2.79, 18.11], [0.0, 7.2, 19.23], [-2.76, 3.96, 19.23], [2.76, 6.84, 21.89], [-5.56, 4.38, 21.62], [1.34, 5.78, 23.06], [4.14, 5.74, 23.07], [-2.8, 4.39, 23.93], [0.12, 1.21, 24.13], [3.64, 5.63, 53.11], [-5.96, 9.68, 52.42], [-6.67, 7.63, 52.1], [1.92, 4.58, 51.53], [-5.95, 9.73, 49.54], [2.62, 6.63, 49.07], [1.7, 4.78, 48.08], [-7.75, 8.76, 47.99], [1.23, 5.27, 45.89], [-7.28, 8.27, 45.8], [-6.39, 10.15, 44.78], [3.0, 6.3, 44.29], [-7.16, 8.05, 42.5], [2.23, 4.2, 42.0], [3.13, 6.08, 40.99], [-5.38, 9.08, 40.89], [3.6, 5.59, 38.8], [-5.85, 9.57, 38.71], [-6.75, 7.68, 37.69], [1.82, 4.56, 37.19], [-5.97, 9.79, 35.4], [2.59, 6.66, 34.91], [1.7, 4.78, 33.89], [-7.75, 8.76, 33.8], [1.23, 5.27, 31.7], [-7.28, 8.27, 31.61], [-6.37, 10.14, 30.64], [3.03, 6.24, 30.05], [-7.07, 8.07, 28.26], [2.28, 4.2, 27.85], [2.97, 5.98, 26.57], [-5.37, 9.11, 26.61], [-3.27, 7.02, 53.11], [-1.81, 5.49, 52.42], [-2.53, 3.44, 52.1], [-4.99, 5.97, 51.53], [-1.8, 5.55, 49.54], [-4.29, 8.03, 49.07], [-5.21, 6.18, 48.08], [-3.6, 4.57, 47.99], [-5.68, 6.66, 45.89], [-3.14, 4.08, 45.8], [-2.24, 5.96, 44.78], [-3.9, 7.69, 44.29], [-3.02, 3.87, 42.5], [-4.67, 5.6, 42.0], [-3.78, 7.47, 40.99], [-1.24, 4.9, 40.89], [-3.31, 6.99, 38.8], [-1.71, 5.38, 38.71], [-2.6, 3.5, 37.69], [-5.09, 5.96, 37.19], [-1.82, 5.6, 35.4], [-4.31, 8.05, 34.91], [-5.21, 6.18, 33.89], [-3.6, 4.57, 33.8], [-5.68, 6.66, 31.7], [-3.14, 4.08, 31.61], [-2.21, 5.95, 30.62], [-3.88, 7.63, 30.13], [-2.87, 3.88, 28.21], [-4.57, 5.54, 27.61], [-3.86, 7.59, 27.24], [-1.09, 4.89, 26.69], [0.87, 2.84, 53.11], [-8.72, 6.89, 52.42], [-9.43, 4.84, 52.1], [-0.85, 1.79, 51.53], [-8.71, 6.94, 49.54], [-0.14, 3.84, 49.07], [-1.07, 1.99, 48.08], [-10.51, 5.97, 47.99], [-1.54, 2.48, 45.89], [-10.05, 5.48, 45.8], [-9.15, 7.36, 44.78], [0.24, 3.51, 44.29], [-9.92, 5.26, 42.5], [-0.53, 1.41, 42.0], [0.36, 3.29, 40.99], [-8.14, 6.29, 40.89], [0.83, 2.8, 38.8], [-8.61, 6.78, 38.71], [-9.51, 4.9, 37.69], [-0.94, 1.77, 37.19], [-8.73, 7.0, 35.4], [-0.17, 3.87, 34.91], [-1.07, 1.99, 33.89], [-10.51, 5.97, 33.8], [-1.54, 2.48, 31.7], [-10.05, 5.48, 31.61], [-9.13, 7.33, 30.63], [0.25, 3.47, 30.2], [-9.88, 5.28, 28.19], [-0.63, 1.26, 27.64], [0.28, 3.27, 27.41], [-8.13, 6.41, 26.65], [-6.03, 4.23, 53.11], [-4.58, 2.7, 52.42], [0.24, 6.23, 52.1], [-2.23, 8.76, 51.53], [-4.57, 2.76, 49.54], [-7.05, 5.24, 49.07], [-2.45, 8.97, 48.08], [-0.84, 7.36, 47.99], [-2.92, 9.45, 45.89], [-0.38, 6.87, 45.8], [-5.0, 3.17, 44.78], [-6.66, 4.9, 44.29], [-0.25, 6.66, 42.5], [-1.91, 8.39, 42.0], [-6.54, 4.68, 40.99], [-4.0, 2.11, 40.89], [-6.07, 4.2, 38.8], [-4.47, 2.59, 38.71], [0.16, 6.29, 37.69], [-2.33, 8.75, 37.19], [-4.59, 2.81, 35.4], [-7.07, 5.26, 34.91], [-2.45, 8.97, 33.89], [-0.84, 7.36, 33.8], [-2.92, 9.45, 31.7], [-0.38, 6.87, 31.61], [-4.99, 3.16, 30.63], [-6.65, 4.85, 30.14], [-0.1, 6.74, 28.16], [-1.79, 8.33, 27.41], [-6.64, 4.84, 27.26], [-3.91, 2.2, 26.58]], "relaxed_positions_A": [[-5.53, 9.52, 7.37], [-2.76, 7.23, 7.37], [-1.38, 8.37, 8.52], [-4.15, 8.37, 8.52], [-5.53, 7.21, 9.66], [-2.77, 9.53, 9.66], [-2.76, 6.75, 12.23], [-5.52, 9.99, 12.23], [-9.67, 5.58, 13.36], [-6.91, 5.58, 13.36], [-8.29, 4.41, 14.49], [-5.52, 6.75, 14.49], [-5.52, 9.54, 16.98], [-2.76, 7.2, 16.98], [-1.38, 8.37, 18.11], [-4.14, 8.37, 18.11], [-5.52, 7.2, 19.23], [-2.76, 9.54, 19.23], [-2.8, 6.69, 21.63], [-5.69, 10.0, 21.9], [-4.18, 5.52, 22.76], [-1.42, 5.6, 22.84], [-8.31, 4.26, 23.9], [-0.19, 6.93, 23.97], [-0.0, 3.94, 7.37], [-8.29, 7.23, 7.37], [-6.91, 8.37, 8.52], [1.38, 2.79, 8.52], [-0.0, 1.63, 9.66], [2.76, 3.95, 9.66], [-8.29, 6.75, 12.23], [0.0, 4.41, 12.23], [1.38, 5.58, 13.36], [4.14, 5.58, 13.36], [2.76, 4.41, 14.49], [0.0, 1.17, 14.49], [0.0, 3.96, 16.98], [-8.29, 7.2, 16.98], [-6.91, 8.37, 18.11], [1.38, 2.79, 18.11], [0.0, 1.62, 19.23], [2.76, 3.96, 19.23], [-8.34, 6.7, 21.74], [0.12, 4.45, 21.9], [-9.7, 5.54, 22.91], [-6.94, 5.48, 22.8], [2.73, 4.82, 24.41], [-5.56, 6.62, 23.96], [-5.53, 3.94, 7.37], [-2.76, 1.65, 7.37], [-1.38, 2.79, 8.52], [-4.15, 2.79, 8.52], [-0.0, 7.21, 9.66], [-2.77, 3.95, 9.66], [2.76, 6.75, 12.23], [-5.52, 4.41, 12.23], [-4.14, 5.58, 13.36], [-1.38, 5.58, 13.36], [-2.76, 4.41, 14.49], [0.0, 6.75, 14.49], [-5.52, 3.96, 16.98], [-2.76, 1.62, 16.98], [-1.38, 2.79, 18.11], [-4.14, 2.79, 18.11], [0.0, 7.2, 19.23], [-2.76, 3.96, 19.23], [2.76, 6.85, 21.87], [-5.57, 4.37, 21.61], [1.34, 5.78, 23.05], [4.14, 5.74, 23.06], [-2.8, 4.38, 23.91], [0.12, 1.23, 24.1], [3.67, 5.59, 53.15], [-5.92, 9.64, 52.45], [-6.64, 7.59, 52.13], [1.95, 4.54, 51.56], [-5.91, 9.69, 49.58], [2.65, 6.6, 49.1], [1.73, 4.74, 48.11], [-7.71, 8.72, 48.02], [1.26, 5.23, 45.92], [-7.25, 8.23, 45.83], [-6.35, 10.11, 44.81], [3.04, 6.26, 44.32], [-7.13, 8.01, 42.53], [2.26, 4.16, 42.04], [3.16, 6.04, 41.02], [-5.35, 9.04, 40.93], [3.63, 5.55, 38.83], [-5.82, 9.53, 38.74], [-6.71, 7.65, 37.72], [1.85, 4.53, 37.23], [-5.93, 9.75, 35.43], [2.63, 6.62, 34.94], [1.73, 4.74, 33.92], [-7.71, 8.72, 33.83], [1.26, 5.23, 31.73], [-7.25, 8.23, 31.64], [-6.33, 10.09, 30.62], [3.06, 6.2, 30.07], [-7.08, 8.09, 28.25], [2.27, 4.23, 27.84], [2.98, 6.02, 26.58], [-5.37, 9.13, 26.6], [-3.24, 6.98, 53.15], [-1.78, 5.46, 52.45], [-2.49, 3.41, 52.13], [-4.96, 5.93, 51.56], [-1.77, 5.51, 49.58], [-4.25, 7.99, 49.1], [-5.18, 6.14, 48.11], [-3.57, 4.54, 48.02], [-5.64, 6.63, 45.92], [-3.11, 4.05, 45.83], [-2.21, 5.93, 44.81], [-3.87, 7.66, 44.32], [-2.98, 3.83, 42.53], [-4.64, 5.56, 42.04], [-3.75, 7.43, 41.02], [-1.2, 4.86, 40.93], [-3.27, 6.95, 38.83], [-1.67, 5.34, 38.74], [-2.57, 3.46, 37.72], [-5.05, 5.92, 37.23], [-1.79, 5.57, 35.43], [-4.28, 8.02, 34.94], [-5.18, 6.14, 33.92], [-3.57, 4.54, 33.83], [-5.64, 6.63, 31.73], [-3.11, 4.05, 31.64], [-2.18, 5.92, 30.6], [-3.85, 7.6, 30.14], [-2.88, 3.9, 28.22], [-4.58, 5.56, 27.62], [-3.87, 7.61, 27.27], [-1.11, 4.91, 26.68], [0.91, 2.8, 53.15], [-8.68, 6.85, 52.45], [-9.4, 4.8, 52.13], [-0.81, 1.75, 51.56], [-8.68, 6.9, 49.58], [-0.11, 3.81, 49.1], [-1.03, 1.96, 48.11], [-10.48, 5.93, 48.02], [-1.5, 2.44, 45.92], [-10.01, 5.44, 45.83], [-9.11, 7.32, 44.81], [0.28, 3.47, 44.32], [-9.89, 5.22, 42.53], [-0.5, 1.37, 42.04], [0.4, 3.25, 41.02], [-8.11, 6.26, 40.93], [0.87, 2.76, 38.83], [-8.58, 6.74, 38.74], [-9.48, 4.86, 37.72], [-0.91, 1.74, 37.23], [-8.7, 6.96, 35.43], [-0.14, 3.83, 34.94], [-1.03, 1.96, 33.92], [-10.48, 5.93, 33.83], [-1.5, 2.44, 31.73], [-10.01, 5.44, 31.64], [-9.1, 7.3, 30.62], [0.28, 3.44, 30.21], [-9.89, 5.3, 28.18], [-0.64, 1.27, 27.64], [0.25, 3.3, 27.44], [-8.13, 6.42, 26.63], [-6.0, 4.19, 53.15], [-4.54, 2.67, 52.45], [0.27, 6.2, 52.13], [-2.19, 8.72, 51.56], [-4.53, 2.72, 49.58], [-7.02, 5.2, 49.1], [-2.41, 8.93, 48.11], [-0.81, 7.33, 48.02], [-2.88, 9.42, 45.92], [-0.34, 6.84, 45.83], [-4.97, 3.14, 44.81], [-6.63, 4.87, 44.32], [-0.22, 6.62, 42.53], [-1.88, 8.35, 42.04], [-6.51, 4.64, 41.02], [-3.96, 2.07, 40.93], [-6.04, 4.16, 38.83], [-4.44, 2.55, 38.74], [0.19, 6.25, 37.72], [-2.29, 8.71, 37.23], [-4.55, 2.78, 35.43], [-7.04, 5.23, 34.94], [-2.41, 8.93, 33.92], [-0.81, 7.33, 33.83], [-2.88, 9.42, 31.73], [-0.34, 6.84, 31.64], [-4.96, 3.13, 30.62], [-6.62, 4.82, 30.15], [-0.12, 6.76, 28.16], [-1.8, 8.35, 27.42], [-6.65, 4.86, 27.28], [-3.92, 2.22, 26.57]], "largest_force_eV_per_A": 0.021}, "run_times": ["structure search with the learned potential PET-MAD and D3 (200 atoms): 459 s on 16 vCPUs (AMD EPYC).", "r²SCAN+rVV10 potentials and edges of a bulk crystal in our DFT code, 2 runs (6 to 16 atoms): 4 to 7 s each on 16 vCPUs (AMD EPYC).", "HSE06 band edges of a bulk crystal in our DFT code, 2 runs (6 to 16 atoms): 7 to 11 s each on 16 vCPUs (AMD EPYC).", "r²SCAN+rVV10 relaxation of a slab in our DFT code, 5 runs (72 to 200 atoms): 36 to 394 s each on 16 vCPUs (AMD EPYC, Intel Xeon).", "r²SCAN+rVV10 single point of a slab in our DFT code, 5 runs (72 to 200 atoms): 29 to 542 s each on 16 vCPUs (Intel Xeon)."]}